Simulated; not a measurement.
{"formula": "RuICl2", "space_group": "Cmcm", "property": "a calculation that gave no result", "of": {"calculation": "magnetocrystalline anisotropy", "settings": {"functional": "r2SCAN", "self-consistent": false}}, "method": {"name": "magnetocrystalline anisotropy, for the crystal as relaxed in r²SCAN+rVV10", "program": "dft"}, "notes": ["The remaining notes are on the crystal's structure and ground state.", "Without a U, r²SCAN+rVV10 can turn an insulating oxide or halide with moments into a metal.", "r²SCAN+rVV10 can give a metal moments that are too large, or that the real one lacks, and can choose the wrong order."], "caution": "The crystal's structure or ground state is in some doubt; see the notes after the results.", "structure": {"cell": {"a": 10.852, "b": 6.685, "c": 5.76}, "sites": [["Ru", "4a", 0, 0, 0], ["I", "4c", 0, 0.3356, 0.25], ["Cl", "8g", 0.1525, 0.8678, 0.25]], "relaxed_in": "r²SCAN+rVV10", "starting_structure": "a guess, made by putting other elements into another crystal's structure, and relaxing or resizing it with learned potentials"}, "ground_state": {"method": "r²SCAN+rVV10", "program": "dft", "energy_above_hull_meV_per_atom": 19, "magnetic_order": "ferromagnetic", "kind_of_order_is_decided_in_this_method": false}, "notes_on_the_results": {"notes": ["The anisotropy is not settled, since in r²SCAN the moments shrink to 0.06 μB or less, from 0.15 in the ground state.", "The remaining notes are on the crystal's structure and ground state.", "The magnetic order is undecided, since the lowest states are too close to rank with confidence."]}, "run_times": {"this_calculation": ["r²SCAN single point with force-theorem magnetic anisotropy, 2 runs (8 atoms, 216 k-points, spin-polarised): 43 to 53 s each on 16 vCPUs (Intel Xeon)."]}}